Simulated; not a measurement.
{"formula": "MgNb3Se6", "space_group": "P6_322", "property": "Bader charges", "method": {"name": "r²SCAN, with Bader's analysis of the density", "program": "our DFT code", "known_error": "In our tests on over 100 crystals, our DFT code's and VASP's mean charges of an element differed by 0.01 e in the median, and by about 0.3 e at most, in perchlorates, where our DFT code's match a calculation with all the electrons."}, "notes": ["A Bader charge is not an oxidation state: in a salt it's usually smaller, and in an alloy it also counts how the atoms share the space.", "Our own script averages the atoms' charges, and gives any maximum of the density on a bond between two like atoms of a non-metal or metalloid to those atoms.", "Electrons between the atoms, as in an electride, count as an atom's unless the density has a maximum there."], "structure": {"cell": {"a": 6.068, "c": 13.485}, "sites": [["Mg", "2c", "1/3", "2/3", 0.25], ["Nb", "2a", 0, 0, 0], ["Nb", "4f", "1/3", "2/3", 0.5003], ["Se", "12i", 0.0043, 0.3333, 0.8772]], "relaxed_in": "r²SCAN", "starting_structure": "a guess, made by putting other elements into another crystal's structure, and relaxing or resizing it with learned potentials"}, "values": {"mean_charges_e": {"Mg": 1.69, "Nb": 1.43, "Se": -0.99}, "mean_basin_volumes_Å3": {"Mg": 5.9, "Nb": 14.4, "Se": 27.6}}, "ground_state": {"method": "r²SCAN", "program": "our DFT code", "energy_above_hull_meV_per_atom": 0, "magnetic_order": "none"}, "run_times": {"this_property": ["Our DFT code, r²SCAN single point with Bader charges (20 atoms, 256 k-points): 19 s on 16 vCPUs (AMD EPYC)."]}}